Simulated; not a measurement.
{"formula": "La7Rh5In6Ge3", "space_group": "P-6", "property": "orbital make-up of the electronic states", "method": {"name": "r²SCAN, with Löwdin's projections of the states", "program": "our DFT code", "known_error": "In our tests on 61 crystals, our DFT code and VASP agreed within 0.05 eV on a centre and 1 point on a share nine times in ten, but another choice of orbitals often changes a share by 10 to 60% of itself, and typically moves a centre by 0.1 eV, or by 0.3 for an early metal's d and 0.7 for a metal's p."}, "notes": ["Our DFT code projects the states on free atoms' orbitals, made orthogonal by Löwdin's method, and our own script averages over energy, so counts and shares are approximate.", "A shell's centre is the mean energy of the middle 80% of its filled states, over all its element's atoms, and its marks are the means around their 10% and 90% points. Its count includes its share of the bonds, so a formally empty shell has one too.", "Energies are from the Fermi level, and states are counted down to −12 eV, or −17 for La 5d, In 5s, In 5p, Ge 4s and Ge 4p. A shell may have gaps between its marks, so its centre is a mean and needn't be a level. Weight in a distant band can pull a mark far out, and the centre too.", "Densities of states are of both spins, and are converged to about 5%, except beside narrow peaks and in dips. Those at the Fermi level are averaged over about 0.1 eV, so beside a steep edge they take in its tail.", "The rest of the states lies in shells that aren't named, such as most elements' outer s, or in no orbital, as between the atoms. Most metals' empty p shells aren't projected on, so their neighbours' counts and shares take in part of that weight.", "The d shell of La is wide enough to take in part of the neighbours' states, so its weight in the filled states and at the Fermi level can be too high.", "The f shell of La is empty in the free atom, so its count is mixed in from other states, and its weight in the filled states and at the Fermi level depends much on the projection.", "These states are calculated without spin–orbit coupling, which would split In 5p."], "values": {"filled_shells": {"La 5d": {"electrons_per_atom": 2.1, "centre_eV": -2.16, "lower_mark_eV": -6.2, "upper_mark_eV": -0.3}, "La 4f": {"electrons_per_atom": 0.2, "centre_eV": -1.42, "lower_mark_eV": -3.6, "upper_mark_eV": -0.2}, "Rh 4d": {"electrons_per_atom": 8.4, "centre_eV": -2.19, "lower_mark_eV": -3.4, "upper_mark_eV": -1.0}, "In 5s": {"electrons_per_atom": 1.2, "centre_eV": -5.51, "lower_mark_eV": -7.5, "upper_mark_eV": -2.3}, "In 5p": {"electrons_per_atom": 2.0, "centre_eV": -2.24, "lower_mark_eV": -6.0, "upper_mark_eV": -0.3}, "Ge 4s": {"electrons_per_atom": 1.3, "centre_eV": -8.39, "lower_mark_eV": -8.8, "upper_mark_eV": -5.0}, "Ge 4p": {"electrons_per_atom": 2.9, "centre_eV": -2.18, "lower_mark_eV": -4.2, "upper_mark_eV": -0.3}}, "states_at_the_fermi_level_per_eV_per_atom": 0.73, "mean_states_per_eV_per_atom_in_ranges_from_the_fermi_level": {"−1.5 to 0 eV": 0.74, "−0.3 to 0 eV": 0.77, "0 to 0.3 eV": 0.58, "0 to 1.5 eV": 0.53}, "shares_at_the_fermi_level_percent": {"La 5d": 31, "In 5p": 24, "Rh 4d": 22, "Ge 4p": 12, "La 4f": 4, "In 5s": 1, "Ge 4s": 1, "the rest": 5}, "states_at_the_fermi_level_per_eV_per_atom_of_its_element": {"La 5d": 0.68, "La 4f": 0.091, "Rh 4d": 0.67, "In 5s": 0.027, "In 5p": 0.61, "Ge 4s": 0.039, "Ge 4p": 0.61}}, "structure": {"cell": {"a": 11.758, "c": 4.245}, "sites": [["La", "1a", 0, 0, 0], ["La", "3j", 0.0706, 0.376, 0], ["La", "3j", 0.3764, 0.2926, 0], ["Rh", "1c", "1/3", "2/3", 0], ["Rh", "1e", "2/3", "1/3", 0], ["Rh", "3k", 0.2511, 0.0858, 0.5], ["In", "3k", 0.1681, 0.6482, 0.5], ["In", "3k", 0.5187, 0.1696, 0.5], ["Ge", "3k", 0.0816, 0.8441, 0.5]], "relaxed_in": "r²SCAN", "starting_structure": "a guess, made by putting other elements into another crystal's structure, and relaxing or resizing it with learned potentials"}, "ground_state": {"method": "r²SCAN", "program": "our DFT code", "energy_above_hull_meV_per_atom": 3, "magnetic_order": "none"}, "notes_on_the_results": {"notes": ["Within 1.5 eV of the Fermi level the density of states, per eV and atom and averaged over about 0.1 eV, is highest (0.99) at the lower end of that range. Within 1.5 eV of the Fermi level it is lowest (0.40) at +1.20 eV."]}, "run_times": {"this_property": ["Our DFT code, r²SCAN single point with density of states (21 atoms, 144 k-points, 784-point k-mesh for the density of states): 1.8 min on 16 vCPUs (AMD EPYC)."]}}